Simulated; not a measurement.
{"material": "P2₁/c Ba₂TiO₄(001) on P-3m1 SnS₂(0001)", "family": "junctions of semiconductors and insulators", "design": {"substrate": "SnS2", "film": "Ba2TiO4", "fit": 1}, "method": "One abrupt interface between two stoichiometric slabs in vacuum, at 0 K, with the film strained to the substrate. Indices are on the axes of each space group's standard setting. Each crystal was relaxed beforehand in r²SCAN+rVV10 in VASP. The learned potential PET-MAD ranked its faces and endings, and with D3 chose the arrangement, and but for magnetic metals and some other magnets set the film's thinning and inner displacements and each slab's far face, which DFT holds as they are. r²SCAN+rVV10 in our DFT code (PAW, 480 eV, dipole correction) relaxed up to 6 Å on each side of the interface, and the same atoms of each slab alone, for up to three pairs of endings. The values are those of the pair with the highest work of separation less the cost of its two cuts, which is the potential's less what the bare slabs gain in DFT. Band edges are those of the unstrained bulk crystals in HSE06, plus any spin–orbit shift from r²SCAN in VASP, lined up by the atoms' potentials in each slab's middle, and followed to the interface along any field there.", "check_against_measurements": {"summary": "The valence offsets were compared with published measurements on 103 pairs, whatever face was measured, and the conduction offsets on 40, many of them derived from measured gaps. They were 0.91 and 0.93 eV off (root mean square). Half of the valence offsets were within 0.38 eV, but 19 missed by over 1 eV, and the worst by 3.9 eV. Sorted afterwards, those with a face that is said to be made neutral by a partly filled plane, or with a warning of a field, did no better than predicting no change, and those with a gap of over 6 eV were about 1.2 eV off. The work and the dipole are unchecked. About a fifth of the library was added after this comparison: most of its magnets, ordered alloys and semimetals, every crystal of over 24 atoms, and those with Pr, Nd or a noble gas.", "properties": {"valence offset": {"bar": "missed, with a mean error in a change of 0.92 eV, against a bar of 0.35 and 1.76 for predicting no change", "least_change_taken_as_resolved": "0.95 eV"}, "conduction offset": {"bar": "missed, with a mean error in a change of 0.70 eV, against a bar of 0.35 and 1.42 for predicting no change", "least_change_taken_as_resolved": "0.95 eV"}}}, "warnings": ["Only those faces of Ba₂TiO₄ that have small cells were tried, so it may have one of lower energy.", "Nothing tests how far the two crystals would react in time, or whether this interface could be grown. Other faces, endings or oxygen contents can give very different values."], "substrate": {"formula": "SnS2", "space_group": "P-3m1", "lattice_lengths_A": [3.664, 3.664, 5.928], "face": "(0001)", "cells_in_the_ending": 1, "outer_planes_before_relaxing": "S, Sn at 1.5 Å, S at 2.9 Å", "on_the_relaxed_bare_face": "each element's outermost atom lies at a depth of 0.0 Å for S and 1.5 Å for Sn", "hse06_gap_eV": 2.28, "r2scan_rvv10_gap_without_spin_orbit_coupling_eV": 1.69, "spin_orbit_coupling_included": true, "bare_ionisation_energy_eV": 7.31, "bare_electron_affinity_eV": 5.03}, "film": {"formula": "Ba2TiO4", "space_group": "P2_1/c", "lattice_lengths_A": [6.095, 7.654, 11.82], "face": "(001)", "cells_in_the_ending": 1, "outer_planes_before_relaxing": "BaO, O at 0.6 Å, BaTiO₂ at 1.3 Å, BaTiO₂ at 2.9 Å", "on_the_relaxed_bare_face": "each element's outermost atom lies at a depth of 0.0 Å for Ba, 0.4 Å for O and 1.1 Å for Ti", "note": "The lattice lengths are the unstrained crystal's, and the bare levels the strained film's.", "hse06_gap_eV": 5.76, "r2scan_rvv10_gap_without_spin_orbit_coupling_eV": 4.77, "spin_orbit_coupling_included": true, "bare_ionisation_energy_eV": 5.35, "bare_electron_affinity_eV": -0.41}, "fit": "1 cell of Ba₂TiO₄(001) on 4 of SnS₂(0001), with [100] along [1-100], in 46.5 Å² and 104 atoms; the film is strained by +4.1% and −4.3% in the plane and +0.5% along its normal", "values": {"valence_offset_eV": 1.24, "conduction_offset_eV": 4.72, "work_of_separation_J_per_m2": 0.28, "shortest_distance_across_A": 3.29, "interface_dipole_eV": -0.72, "alignment": "staggered (type II), with the lower conduction edge in SnS₂ and the higher valence edge in Ba₂TiO₄"}, "standard_errors": {}, "definitions": {"valence_offset_eV": "The film's valence edge less the substrate's.", "conduction_offset_eV": "The film's conduction edge less the substrate's.", "work_of_separation_J_per_m2": "The energy to part the interface into two relaxed slabs, with the film still strained.", "shortest_distance_across_A": "The shortest distance between an atom of the substrate and one of the film.", "interface_dipole_eV": "How far joining raises the film's levels against the substrate's, from where a common vacuum level puts them."}, "search": ["the learned potential PET-MAD, with D3's dispersion, relaxed 32 placings, and has a work of separation of 0.57 J/m² for this one", "SnS₂ ends, before relaxing and in one cell of its face, in S, Sn at 1.5 Å, S at 2.9 Å", "Ba₂TiO₄ ends, before relaxing and in one cell of its face, in BaO, O at 0.6 Å, BaTiO₂ at 1.3 Å, BaTiO₂ at 2.9 Å"], "other_endings": [], "bonding": "shortest distance across 3.29 Å (O–S, the film's atom first); contacts within 1.17 times their covalent radii and 0.7 Å of both atoms' shortest: Ba–S 6.5 per nm² at 3.35–3.48 Å", "structure": {"cell_A": [[0.0, 6.346, 0.0], [-7.328, 0.0, 0.0], [0.0, 0.0, 57.6]], "symbols": "S Sn S S Sn S S Sn S S Sn S S Sn S S Sn S S Sn S S Sn S S Sn S S Sn S S Sn S S Sn S S Sn S S Sn S S Sn S S Sn S Ba O O Ti Ba O O O O Ba Ti O O Ba Ba O O Ti Ba O O O O Ba Ti O O Ba Ba O O Ti Ba O O O O Ba Ti O O Ba Ba O O Ti Ba O O O O Ba Ti O O Ba", "substrate_atoms": 48, "positions_from_the_learned_potential_A": [[-1.83, 1.06, 7.24], [-3.66, 0.0, 8.71], [-3.66, 2.12, 10.17], [-1.83, 1.06, 13.17], [-3.66, -0.0, 14.63], [-3.66, 2.12, 16.1], [-1.83, 1.06, 19.1], [-3.66, -0.0, 20.56], [-3.66, 2.12, 22.02], [-1.84, 1.05, 24.98], [-3.67, 6.33, 26.41], [-3.66, 2.11, 27.92], [-3.66, 4.23, 7.24], [-5.49, 3.18, 8.71], [-5.5, 5.29, 10.17], [-3.66, 4.23, 13.17], [-5.5, 3.17, 14.63], [-5.5, 5.29, 16.1], [-3.66, 4.23, 19.1], [-5.5, 3.17, 20.56], [-5.5, 5.29, 22.02], [-3.66, 4.22, 24.98], [-5.49, 3.18, 26.45], [-5.5, 5.3, 27.89], [-5.49, 1.06, 7.24], [-7.33, 0.0, 8.71], [-0.0, 2.12, 10.17], [-5.5, 1.06, 13.17], [0.0, 0.0, 14.63], [0.0, 2.12, 16.1], [-5.5, 1.06, 19.1], [0.0, 0.0, 20.56], [0.0, 2.12, 22.02], [-5.5, 1.08, 24.99], [-0.01, 0.03, 26.43], [-0.02, 2.11, 27.94], [-7.33, 4.23, 7.24], [-1.83, 3.18, 8.71], [-1.83, 5.29, 10.17], [0.0, 4.23, 13.17], [-1.83, 3.17, 14.63], [-1.83, 5.29, 16.1], [0.0, 4.23, 19.1], [-1.83, 3.17, 20.56], [-1.83, 5.29, 22.02], [-0.01, 4.24, 25.01], [-1.84, 3.16, 26.45], [-1.84, 5.31, 27.94], [-0.14, 2.42, 50.36], [-1.82, 4.23, 49.93], [-2.26, 0.91, 49.85], [-1.37, 5.82, 49.21], [-4.53, 5.87, 49.08], [-5.15, 3.27, 49.2], [-6.95, 6.28, 49.31], [-0.08, 2.46, 47.68], [-2.06, 5.62, 47.51], [-2.51, 2.86, 47.65], [-5.68, 2.89, 47.53], [-4.8, 1.39, 46.96], [-5.28, 4.37, 46.5], [-7.17, 0.02, 46.24], [-3.51, 6.07, 45.19], [-1.56, 1.68, 45.05], [-1.14, 4.64, 44.57], [-1.91, 3.1, 43.95], [-6.06, 3.23, 43.89], [-5.84, 0.52, 43.86], [-3.63, 3.47, 43.74], [-3.39, 6.17, 42.43], [-1.17, 2.76, 42.31], [-0.96, 0.06, 42.28], [-5.12, 0.18, 42.22], [-5.88, 4.98, 41.61], [-5.46, 1.6, 41.12], [-3.51, 3.56, 40.98], [-7.18, 3.27, 39.93], [-1.72, 5.24, 39.83], [-2.27, 1.83, 39.28], [-1.45, 0.29, 38.7], [-4.63, 0.4, 38.65], [-4.82, 4.01, 38.58], [-7.05, 0.61, 38.46], [-7.3, 3.34, 37.19], [-2.2, 6.27, 37.06], [-2.39, 3.54, 36.99], [-5.57, 3.65, 36.95], [-4.76, 2.1, 36.36], [-5.3, 5.05, 35.82], [-7.17, 0.67, 35.71], [-3.48, 0.38, 34.63], [-1.68, 2.41, 34.58], [-1.18, 5.3, 34.05], [-2.05, 3.81, 33.44], [-6.23, 3.92, 33.23], [-5.76, 1.15, 33.47], [-3.77, 4.24, 33.28], [-3.31, 0.49, 31.75], [-1.49, 3.43, 31.77], [-0.91, 0.92, 31.38], [-5.08, 0.91, 31.78], [-5.96, 5.8, 31.18], [-5.56, 2.46, 31.0], [-3.83, 4.27, 30.58]], "relaxed_positions_A": [[-1.83, 1.06, 7.24], [-3.66, 0.0, 8.71], [-3.66, 2.12, 10.17], [-1.83, 1.06, 13.17], [-3.66, 0.0, 14.63], [-3.66, 2.12, 16.1], [-1.83, 1.06, 19.1], [-3.66, 0.0, 20.56], [-3.66, 2.12, 22.02], [-1.83, 1.04, 25.01], [-3.66, 6.33, 26.45], [-3.65, 2.1, 27.96], [-3.66, 4.23, 7.24], [-5.49, 3.18, 8.71], [-5.5, 5.29, 10.17], [-3.66, 4.23, 13.17], [-5.5, 3.17, 14.63], [-5.5, 5.29, 16.1], [-3.66, 4.23, 19.1], [-5.5, 3.17, 20.56], [-5.5, 5.29, 22.02], [-3.66, 4.21, 25.02], [-5.49, 3.18, 26.51], [-5.49, 5.3, 27.94], [-5.49, 1.06, 7.24], [-7.33, 0.0, 8.71], [-0.0, 2.12, 10.17], [-5.5, 1.06, 13.17], [0.0, 0.0, 14.63], [0.0, 2.12, 16.1], [-5.5, 1.06, 19.1], [0.0, 0.0, 20.56], [0.0, 2.12, 22.02], [-5.5, 1.07, 25.03], [-0.0, 0.02, 26.49], [-0.01, 2.11, 27.98], [-7.33, 4.23, 7.24], [-1.83, 3.18, 8.71], [-1.83, 5.29, 10.17], [0.0, 4.23, 13.17], [-1.83, 3.17, 14.63], [-1.83, 5.29, 16.1], [0.0, 4.23, 19.1], [-1.83, 3.17, 20.56], [-1.83, 5.29, 22.02], [0.0, 4.23, 25.04], [-1.82, 3.16, 26.49], [-1.84, 5.3, 27.96], [-0.18, 2.43, 50.38], [-1.85, 4.24, 49.95], [-2.3, 0.92, 49.87], [-1.41, 5.83, 49.23], [-4.56, 5.88, 49.1], [-5.19, 3.28, 49.22], [-6.98, 6.29, 49.33], [-0.12, 2.46, 47.7], [-2.1, 5.62, 47.53], [-2.54, 2.87, 47.67], [-5.72, 2.9, 47.55], [-4.83, 1.39, 46.98], [-5.31, 4.37, 46.52], [-7.21, 0.03, 46.26], [-3.55, 6.08, 45.21], [-1.6, 1.69, 45.07], [-1.18, 4.65, 44.59], [-1.94, 3.11, 43.97], [-6.1, 3.23, 43.91], [-5.88, 0.53, 43.88], [-3.67, 3.47, 43.77], [-3.42, 6.18, 42.45], [-1.21, 2.77, 42.33], [-0.99, 0.06, 42.3], [-5.15, 0.19, 42.24], [-5.92, 4.99, 41.63], [-5.5, 1.6, 41.14], [-3.55, 3.57, 41.0], [-7.22, 3.27, 39.95], [-1.76, 5.25, 39.85], [-2.3, 1.84, 39.3], [-1.49, 0.3, 38.72], [-4.66, 0.41, 38.67], [-4.86, 4.02, 38.6], [-7.09, 0.61, 38.48], [-7.33, 3.35, 37.21], [-2.24, 6.28, 37.08], [-2.43, 3.55, 37.02], [-5.6, 3.65, 36.97], [-4.8, 2.11, 36.38], [-5.33, 5.06, 35.84], [-7.2, 0.68, 35.73], [-3.55, 0.39, 34.7], [-1.63, 2.36, 34.46], [-1.17, 5.36, 34.0], [-2.03, 3.84, 33.44], [-6.21, 3.91, 33.29], [-5.78, 1.17, 33.41], [-3.77, 4.24, 33.29], [-3.36, 0.47, 31.66], [-1.49, 3.47, 31.77], [-0.92, 0.87, 31.86], [-5.11, 0.92, 31.72], [-5.99, 5.8, 31.15], [-5.55, 2.48, 30.92], [-3.79, 4.29, 30.65]], "largest_force_eV_per_A": 0.017}, "run_times": ["structure search with the learned potential PET-MAD and D3 (104 atoms): 178 s on 16 vCPUs (AMD EPYC).", "r²SCAN+rVV10 potentials and edges of a bulk crystal in our DFT code, 2 runs (3 to 28 atoms): 4 to 15 s each on 16 vCPUs (AMD EPYC).", "HSE06 band edges of a bulk crystal in our DFT code (3 atoms): 7 s on 16 vCPUs (Intel Xeon).", "HSE06 band edges of a bulk crystal in our DFT code (28 atoms): 9 s on 60 vCPUs (AMD EPYC).", "r²SCAN+rVV10 relaxation of a slab in our DFT code, 3 runs (48 to 104 atoms): 25 to 504 s each on 16 vCPUs (AMD EPYC).", "r²SCAN+rVV10 single point of a slab in our DFT code, 3 runs (48 to 104 atoms): 39 to 279 s each on 16 vCPUs (AMD EPYC, Intel Xeon)."]}